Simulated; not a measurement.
{"material": "Pmn2₁ AgCu₂PS₄(010) on P2₁/c La₂SiO₅(10-1)", "family": "junctions of semiconductors and insulators", "design": {"substrate": "La2SiO5", "film": "AgCu2PS4", "fit": 1}, "method": "One abrupt interface between two stoichiometric slabs in vacuum, at 0 K, with the film strained to the substrate. Indices are on the axes of each space group's standard setting. Each crystal was relaxed beforehand in r²SCAN+rVV10 in VASP. The learned potential PET-MAD ranked its faces and endings, and with D3 chose the arrangement, and but for magnetic metals and some other magnets set the film's thinning and inner displacements and each slab's far face, which DFT holds as they are. r²SCAN+rVV10 in our DFT code (PAW, 480 eV, dipole correction) relaxed up to 6 Å on each side of the interface, and the same atoms of each slab alone, for up to three pairs of endings. The values are those of the pair with the highest work of separation less the cost of its two cuts, which is the potential's less what the bare slabs gain in DFT. Band edges are those of the unstrained bulk crystals in HSE06, plus any spin–orbit shift from r²SCAN in VASP, lined up by the atoms' potentials in each slab's middle, and followed to the interface along any field there.", "check_against_measurements": {"summary": "The valence offsets were compared with published measurements on 103 pairs, whatever face was measured, and the conduction offsets on 40, many of them derived from measured gaps. They were 0.91 and 0.93 eV off (root mean square). Half of the valence offsets were within 0.38 eV, but 19 missed by over 1 eV, and the worst by 3.9 eV. Sorted afterwards, those with a face that is said to be made neutral by a partly filled plane, or with a warning of a field, did no better than predicting no change, and those with a gap of over 6 eV were about 1.2 eV off. The work and the dipole are unchecked. About a fifth of the library was added after this comparison: most of its magnets, ordered alloys and semimetals, every crystal of over 24 atoms, and those with Pr, Nd or a noble gas.", "properties": {"valence offset": {"bar": "missed, with a mean error in a change of 0.92 eV, against a bar of 0.35 and 1.76 for predicting no change", "least_change_taken_as_resolved": "0.95 eV"}, "conduction offset": {"bar": "missed, with a mean error in a change of 0.70 eV, against a bar of 0.35 and 1.42 for predicting no change", "least_change_taken_as_resolved": "0.95 eV"}}}, "warnings": ["Only those faces of La₂SiO₅ that have small cells were tried, so it may have one of lower energy.", "Nothing tests how far the two crystals would react in time, or whether this interface could be grown. Other faces, endings or oxygen contents can give very different values."], "substrate": {"formula": "La2SiO5", "space_group": "P2_1/c", "lattice_lengths_A": [9.279, 7.502, 7.012], "face": "(10-1)", "cells_in_the_ending": 1, "outer_planes_before_relaxing": "O₂, O₃ at 0.4 Å, La₂Si at 1.0 Å, La₂Si at 1.3 Å", "on_the_relaxed_bare_face": "each element's outermost atom lies at a depth of 0.0 Å for O, 0.9 Å for La and 1.0 Å for Si", "hse06_gap_eV": 6.24, "r2scan_rvv10_gap_without_spin_orbit_coupling_eV": 5.07, "spin_orbit_coupling_included": true, "bare_ionisation_energy_eV": 6.96, "bare_electron_affinity_eV": 0.72}, "film": {"formula": "AgCu2PS4", "space_group": "Pmn2_1", "lattice_lengths_A": [7.581, 6.244, 6.148], "face": "(010)", "cells_in_the_ending": 1, "outer_planes_before_relaxing": "Cu₂S₂, PS at 0.8 Å, AgS at 1.2 Å, AgS at 3.0 Å", "on_the_relaxed_bare_face": "each element's outermost atom lies at a depth of 0.0 Å for S, 0.7 Å for Cu, 0.9 Å for P and 1.2 Å for Ag", "note": "The lattice lengths are the unstrained crystal's, and the bare levels the strained film's.", "hse06_gap_eV": 2.49, "r2scan_rvv10_gap_without_spin_orbit_coupling_eV": 1.58, "spin_orbit_coupling_included": true, "bare_ionisation_energy_eV": 5.96, "bare_electron_affinity_eV": 3.46}, "fit": "3 cells of AgCu₂PS₄(010) on 2 of La₂SiO₅(10-1), with [100] along [010], in 145.3 Å² and 336 atoms; the film is strained by +5.0% and −1.1% in the plane and −1.4% along its normal", "values": {"valence_offset_eV": 1.47, "conduction_offset_eV": -2.28, "work_of_separation_J_per_m2": 0.46, "shortest_distance_across_A": 1.99, "interface_dipole_eV": 0.46, "alignment": "straddling (type I), with the lower conduction edge in AgCu₂PS₄ and the higher valence edge in AgCu₂PS₄"}, "standard_errors": {}, "definitions": {"valence_offset_eV": "The film's valence edge less the substrate's.", "conduction_offset_eV": "The film's conduction edge less the substrate's.", "work_of_separation_J_per_m2": "The energy to part the interface into two relaxed slabs, with the film still strained.", "shortest_distance_across_A": "The shortest distance between an atom of the substrate and one of the film.", "interface_dipole_eV": "How far joining raises the film's levels against the substrate's, from where a common vacuum level puts them."}, "search": ["the learned potential PET-MAD, with D3's dispersion, relaxed 32 placings, and has a work of separation of 0.55 J/m² for this one", "La₂SiO₅ ends, before relaxing and in one cell of its face, in O₂, O₃ at 0.4 Å, La₂Si at 1.0 Å, La₂Si at 1.3 Å", "AgCu₂PS₄ ends, before relaxing and in one cell of its face, in Cu₂S₂, PS at 0.8 Å, AgS at 1.2 Å, AgS at 3.0 Å"], "other_endings": [], "bonding": "shortest distance across 1.99 Å (Cu–O, the film's atom first); contacts within 1.17 times their covalent radii and 0.7 Å of both atoms' shortest: Cu–O 1.4 per nm² at 1.99–2.01 Å, S–La 3.4 per nm² at 3.09–3.33 Å, Cu–La 1.4 per nm² at 3.61–3.80 Å", "structure": {"cell_A": [[7.502, 0.0, 0.0], [0.0, 19.363, 0.0], [0.0, 0.0, 50.4]], "symbols": "O O O O O La La Si Si La La O O O O O O O O O O La La Si Si La La O O O O O O O O O O La La Si Si La La O O O O O O O O O O La La Si Si La La O O O O O O O O O O La La Si Si La La O O O O O O O O O O La La Si Si La La O O O O O O O O O O La La Si Si La La O O O O O O O O O O La La Si Si La La O O O O O O O O O O La La Si Si La La O O O O O O O O O O La La Si Si La La O O O O O O O O O O La La Si Si La La O O O O O O O O O O La La Si Si La La O O O O O S S Cu Cu S P Ag S S Ag P S Cu Cu S S S S Cu Cu S P Ag S S Ag P S Cu Cu S S S S Cu Cu S P Ag S S Ag P S Cu Cu S S S S Cu Cu S P Ag S S Ag P S Cu Cu S S S S Cu Cu S P Ag S S Ag P S Cu Cu S S S S Cu Cu S P Ag S S Ag P S Cu Cu S S S S Cu Cu S P Ag S S Ag P S Cu Cu S S S S Cu Cu S P Ag S S Ag P S Cu Cu S S S S Cu Cu S P Ag S S Ag P S Cu Cu S S", "substrate_atoms": 192, "positions_from_the_learned_potential_A": [[0.63, 5.78, 7.02], [3.93, 2.33, 7.29], [2.77, 9.48, 7.44], [5.67, 4.46, 7.57], [6.58, 9.47, 7.67], [2.7, 4.43, 7.86], [0.91, 8.07, 7.94], [6.99, 5.23, 8.06], [3.11, 1.22, 8.15], [4.74, 8.19, 8.35], [6.19, 2.09, 8.33], [2.89, 6.65, 8.64], [1.83, 2.0, 8.75], [6.57, 6.59, 8.91], [0.35, 4.16, 8.96], [4.26, 0.77, 9.27], [3.22, 4.27, 10.14], [7.19, 0.87, 10.44], [0.99, 8.15, 10.44], [5.61, 2.99, 10.6], [4.7, 7.98, 10.69], [1.1, 2.95, 10.95], [2.81, 6.58, 11.08], [4.33, 3.73, 11.23], [0.56, 9.49, 11.3], [6.57, 6.62, 11.44], [4.9, 0.58, 11.57], [0.97, 5.25, 11.85], [1.84, 0.55, 11.93], [4.74, 5.08, 12.06], [3.47, 2.67, 12.13], [6.97, 8.92, 12.39], [0.53, 2.81, 13.33], [4.03, 9.06, 13.59], [2.76, 6.65, 13.66], [5.65, 1.49, 13.79], [6.55, 6.49, 13.87], [2.6, 1.5, 14.16], [0.94, 5.1, 14.27], [6.92, 2.26, 14.41], [3.17, 8.0, 14.49], [4.69, 5.16, 14.63], [6.35, 8.77, 14.74], [2.8, 3.77, 15.03], [1.89, 8.77, 15.11], [6.51, 3.61, 15.25], [0.28, 1.21, 15.32], [4.28, 7.45, 15.57], [3.22, 1.35, 16.51], [7.22, 7.59, 16.77], [0.99, 5.19, 16.84], [5.61, 0.03, 16.98], [4.7, 5.03, 17.06], [1.15, 0.03, 17.35], [2.82, 3.64, 17.46], [4.34, 0.79, 17.59], [0.58, 6.54, 17.68], [6.57, 3.7, 17.81], [4.91, 7.3, 17.93], [0.95, 2.31, 18.21], [1.86, 7.31, 18.3], [4.74, 2.14, 18.43], [3.47, 9.42, 18.5], [6.97, 5.98, 18.76], [0.53, 9.56, 19.7], [4.04, 6.1, 19.93], [2.8, 3.7, 20.04], [5.67, 8.24, 20.14], [6.56, 3.53, 20.24], [2.6, 8.23, 20.51], [0.95, 2.17, 20.67], [6.94, 8.99, 20.79], [3.2, 5.06, 20.86], [4.71, 2.22, 21.04], [6.44, 5.83, 21.15], [2.81, 0.8, 21.41], [1.91, 5.79, 21.48], [6.52, 0.65, 21.63], [0.35, 7.93, 21.63], [4.32, 4.53, 21.95], [3.24, 8.05, 22.75], [7.25, 4.69, 23.14], [0.94, 2.24, 23.2], [5.74, 6.87, 23.21], [4.66, 2.14, 23.46], [1.33, 6.74, 23.78], [2.79, 0.63, 23.8], [4.44, 7.58, 23.81], [0.6, 3.62, 24.04], [6.61, 0.75, 24.2], [4.77, 4.37, 24.28], [1.0, 9.0, 24.44], [1.95, 4.32, 24.56], [4.74, 9.0, 24.54], [3.63, 6.42, 24.61], [6.97, 3.14, 25.13], [0.63, 15.47, 7.02], [3.93, 12.01, 7.29], [2.77, 19.16, 7.44], [5.67, 14.14, 7.57], [6.58, 19.15, 7.67], [2.7, 14.11, 7.86], [0.91, 17.75, 7.94], [6.99, 14.91, 8.06], [3.11, 10.9, 8.15], [4.74, 17.87, 8.35], [6.19, 11.77, 8.33], [2.89, 16.33, 8.64], [1.83, 11.68, 8.75], [6.57, 16.27, 8.91], [0.35, 13.84, 8.96], [4.26, 10.45, 9.27], [3.22, 13.95, 10.14], [7.19, 10.56, 10.44], [0.99, 17.84, 10.44], [5.61, 12.68, 10.6], [4.7, 17.66, 10.69], [1.1, 12.64, 10.95], [2.81, 16.26, 11.08], [4.33, 13.41, 11.23], [0.56, 19.17, 11.3], [6.57, 16.3, 11.44], [4.9, 10.26, 11.57], [0.97, 14.93, 11.85], [1.84, 10.23, 11.93], [4.74, 14.76, 12.06], [3.47, 12.35, 12.13], [6.97, 18.6, 12.39], [0.53, 12.5, 13.33], [4.03, 18.74, 13.59], [2.76, 16.34, 13.66], [5.65, 11.17, 13.79], [6.55, 16.17, 13.87], [2.6, 11.18, 14.16], [0.94, 14.78, 14.27], [6.92, 11.94, 14.41], [3.17, 17.69, 14.49], [4.69, 14.84, 14.63], [6.35, 18.45, 14.74], [2.8, 13.45, 15.03], [1.89, 18.45, 15.11], [6.51, 13.29, 15.25], [0.28, 10.89, 15.32], [4.28, 17.13, 15.57], [3.22, 11.03, 16.51], [7.22, 17.27, 16.77], [0.99, 14.87, 16.84], [5.61, 9.71, 16.98], [4.7, 14.71, 17.06], [1.15, 9.71, 17.35], [2.82, 13.32, 17.46], [4.34, 10.48, 17.59], [0.58, 16.22, 17.68], [6.57, 13.38, 17.81], [4.91, 16.98, 17.93], [0.95, 11.99, 18.21], [1.86, 16.99, 18.3], [4.74, 11.83, 18.43], [3.47, 19.1, 18.5], [6.97, 15.67, 18.76], [0.53, 19.24, 19.7], [4.02, 15.79, 19.96], [2.79, 13.39, 20.03], [5.64, 17.94, 20.14], [6.54, 13.24, 20.22], [2.59, 17.9, 20.53], [0.95, 11.84, 20.65], [6.92, 18.68, 20.78], [3.15, 14.74, 20.88], [4.71, 11.9, 21.04], [6.36, 15.5, 21.15], [2.83, 10.5, 21.37], [1.85, 15.48, 21.46], [6.53, 10.32, 21.66], [0.27, 17.59, 21.65], [4.25, 14.21, 21.98], [3.23, 17.65, 22.82], [7.1, 14.25, 23.07], [1.06, 11.92, 23.09], [5.61, 16.38, 23.44], [4.65, 11.82, 23.46], [1.22, 16.42, 23.75], [2.81, 10.31, 23.77], [4.37, 17.25, 23.96], [0.55, 13.23, 23.95], [6.62, 10.36, 24.19], [4.85, 13.99, 24.31], [0.95, 18.69, 24.42], [1.78, 14.12, 24.46], [4.77, 18.7, 24.56], [3.47, 16.29, 24.94], [6.99, 12.55, 24.98], [6.96, 10.92, 43.38], [2.82, 10.92, 43.38], [6.93, 13.05, 42.7], [2.85, 13.05, 42.69], [1.14, 14.47, 42.96], [1.14, 10.11, 42.53], [4.9, 16.42, 42.13], [4.89, 13.87, 42.14], [1.14, 10.58, 40.48], [1.14, 13.17, 40.5], [4.89, 13.31, 40.13], [4.89, 11.24, 39.88], [6.75, 16.46, 39.37], [3.03, 16.45, 39.35], [6.57, 14.14, 39.24], [3.2, 14.14, 39.24], [6.98, 10.91, 37.24], [2.82, 10.9, 37.23], [6.78, 13.22, 37.13], [3.0, 13.22, 37.12], [1.12, 14.45, 36.52], [1.14, 10.07, 36.32], [4.91, 16.39, 36.04], [4.88, 13.85, 36.0], [1.13, 10.62, 34.32], [1.15, 13.17, 34.29], [4.89, 13.29, 34.01], [4.87, 11.21, 33.8], [6.75, 16.45, 33.2], [3.03, 16.44, 33.19], [6.57, 14.13, 33.1], [3.23, 14.13, 33.08], [6.96, 10.89, 31.08], [2.83, 10.89, 31.06], [6.84, 13.2, 31.01], [2.95, 13.19, 31.02], [1.15, 14.41, 30.31], [1.14, 10.05, 30.18], [4.87, 16.3, 29.96], [4.88, 13.71, 29.95], [1.12, 10.63, 28.17], [0.98, 13.14, 28.05], [4.87, 13.33, 27.92], [4.95, 11.23, 27.32], [6.55, 16.49, 27.74], [2.99, 16.28, 26.93], [6.45, 14.36, 27.09], [3.18, 13.97, 26.99], [6.96, 4.47, 43.38], [2.82, 4.47, 43.38], [6.93, 6.6, 42.7], [2.85, 6.6, 42.69], [1.14, 8.01, 42.96], [1.14, 3.65, 42.53], [4.9, 9.97, 42.13], [4.89, 7.42, 42.14], [1.14, 4.12, 40.48], [1.14, 6.72, 40.5], [4.89, 6.85, 40.13], [4.89, 4.79, 39.88], [6.75, 10.0, 39.37], [3.03, 9.99, 39.35], [6.57, 7.69, 39.24], [3.2, 7.68, 39.24], [6.98, 4.46, 37.24], [2.82, 4.45, 37.23], [6.78, 6.76, 37.13], [3.0, 6.77, 37.12], [1.12, 7.99, 36.52], [1.14, 3.61, 36.32], [4.91, 9.94, 36.04], [4.88, 7.4, 36.0], [1.13, 4.17, 34.32], [1.15, 6.71, 34.29], [4.89, 6.84, 34.01], [4.87, 4.76, 33.8], [6.75, 9.99, 33.2], [3.03, 9.99, 33.19], [6.57, 7.67, 33.1], [3.23, 7.68, 33.08], [6.96, 4.44, 31.07], [2.83, 4.44, 31.05], [6.83, 6.74, 30.99], [3.03, 6.75, 30.98], [1.16, 7.99, 30.42], [1.13, 3.61, 30.17], [4.91, 9.9, 29.86], [4.94, 7.32, 29.86], [1.12, 4.17, 28.15], [1.0, 6.68, 28.21], [4.83, 6.92, 27.81], [4.91, 4.8, 27.43], [6.61, 9.78, 27.63], [3.2, 9.93, 27.68], [6.52, 7.68, 26.89], [3.11, 7.79, 27.14], [6.96, 17.38, 43.38], [2.82, 17.38, 43.38], [6.93, 0.14, 42.7], [2.85, 0.14, 42.69], [1.14, 1.56, 42.96], [1.14, 16.56, 42.53], [4.9, 3.51, 42.13], [4.89, 0.96, 42.14], [1.14, 17.03, 40.48], [1.14, 0.26, 40.5], [4.89, 0.4, 40.13], [4.89, 17.7, 39.88], [6.75, 3.55, 39.37], [3.03, 3.54, 39.35], [6.57, 1.23, 39.24], [3.2, 1.23, 39.24], [6.98, 17.37, 37.24], [2.82, 17.36, 37.23], [6.78, 0.31, 37.13], [3.0, 0.31, 37.12], [1.12, 1.54, 36.52], [1.14, 16.52, 36.32], [4.91, 3.49, 36.04], [4.88, 0.94, 36.0], [1.13, 17.07, 34.32], [1.15, 0.26, 34.29], [4.89, 0.38, 34.01], [4.87, 17.67, 33.8], [6.75, 3.54, 33.2], [3.03, 3.53, 33.19], [6.57, 1.22, 33.1], [3.23, 1.23, 33.08], [6.99, 17.33, 31.03], [2.8, 17.33, 31.06], [6.74, 0.27, 31.0], [2.92, 0.27, 30.99], [1.09, 1.55, 30.43], [1.17, 16.48, 30.11], [4.94, 3.47, 29.77], [4.82, 0.92, 29.94], [1.18, 17.06, 28.07], [1.31, 0.19, 28.28], [4.86, 0.36, 27.95], [4.72, 17.67, 27.66], [6.75, 3.39, 27.18], [3.16, 3.44, 27.57], [6.6, 1.1, 27.22], [3.25, 1.29, 26.97]], "relaxed_positions_A": [[0.63, 5.78, 7.02], [3.93, 2.33, 7.29], [2.77, 9.48, 7.44], [5.67, 4.46, 7.57], [6.58, 9.47, 7.67], [2.7, 4.43, 7.86], [0.91, 8.07, 7.94], [6.99, 5.23, 8.06], [3.11, 1.22, 8.15], [4.74, 8.19, 8.35], [6.19, 2.09, 8.33], [2.89, 6.65, 8.64], [1.83, 2.0, 8.75], [6.57, 6.59, 8.91], [0.35, 4.16, 8.96], [4.26, 0.77, 9.27], [3.22, 4.27, 10.14], [7.19, 0.87, 10.44], [0.99, 8.15, 10.44], [5.61, 2.99, 10.6], [4.7, 7.98, 10.69], [1.1, 2.95, 10.95], [2.81, 6.58, 11.08], [4.33, 3.73, 11.23], [0.56, 9.49, 11.3], [6.57, 6.62, 11.44], [4.9, 0.58, 11.57], [0.97, 5.25, 11.85], [1.84, 0.55, 11.93], [4.74, 5.08, 12.06], [3.47, 2.67, 12.13], [6.97, 8.92, 12.39], [0.53, 2.81, 13.33], [4.03, 9.06, 13.59], [2.76, 6.65, 13.66], [5.65, 1.49, 13.79], [6.55, 6.49, 13.87], [2.6, 1.5, 14.16], [0.94, 5.1, 14.27], [6.92, 2.26, 14.41], [3.17, 8.0, 14.49], [4.69, 5.16, 14.63], [6.35, 8.77, 14.74], [2.8, 3.77, 15.03], [1.89, 8.77, 15.11], [6.51, 3.61, 15.25], [0.28, 1.21, 15.32], [4.28, 7.45, 15.57], [3.22, 1.35, 16.51], [7.22, 7.59, 16.77], [0.99, 5.19, 16.84], [5.61, 0.03, 16.98], [4.7, 5.03, 17.06], [1.15, 0.03, 17.35], [2.82, 3.64, 17.46], [4.34, 0.79, 17.59], [0.58, 6.54, 17.68], [6.57, 3.7, 17.81], [4.91, 7.3, 17.93], [0.95, 2.31, 18.21], [1.86, 7.31, 18.3], [4.74, 2.14, 18.43], [3.47, 9.42, 18.5], [6.97, 5.98, 18.76], [0.53, 9.56, 19.7], [4.03, 6.11, 19.94], [2.78, 3.7, 20.05], [5.67, 8.23, 20.17], [6.57, 3.53, 20.26], [2.6, 8.22, 20.5], [0.94, 2.16, 20.66], [6.94, 8.99, 20.79], [3.18, 5.07, 20.86], [4.7, 2.23, 21.02], [6.42, 5.85, 21.14], [2.81, 0.81, 21.43], [1.9, 5.81, 21.49], [6.52, 0.66, 21.64], [0.34, 7.94, 21.66], [4.31, 4.54, 21.95], [3.26, 8.06, 22.78], [7.27, 4.71, 23.17], [0.95, 2.25, 23.23], [5.74, 6.86, 23.27], [4.66, 2.16, 23.47], [1.32, 6.76, 23.76], [2.8, 0.63, 23.8], [4.43, 7.59, 23.85], [0.61, 3.63, 24.07], [6.6, 0.76, 24.17], [4.78, 4.4, 24.26], [0.98, 9.02, 24.47], [1.95, 4.32, 24.62], [4.74, 9.01, 24.59], [3.62, 6.44, 24.67], [6.96, 3.15, 25.15], [0.63, 15.47, 7.02], [3.93, 12.01, 7.29], [2.77, 19.16, 7.44], [5.67, 14.14, 7.57], [6.58, 19.15, 7.67], [2.7, 14.11, 7.86], [0.91, 17.75, 7.94], [6.99, 14.91, 8.06], [3.11, 10.9, 8.15], [4.74, 17.87, 8.35], [6.19, 11.77, 8.33], [2.89, 16.33, 8.64], [1.83, 11.68, 8.75], [6.57, 16.27, 8.91], [0.35, 13.84, 8.96], [4.26, 10.45, 9.27], [3.22, 13.95, 10.14], [7.19, 10.56, 10.44], [0.99, 17.84, 10.44], [5.61, 12.68, 10.6], [4.7, 17.66, 10.69], [1.1, 12.64, 10.95], [2.81, 16.26, 11.08], [4.33, 13.41, 11.23], [0.56, 19.17, 11.3], [6.57, 16.3, 11.44], [4.9, 10.26, 11.57], [0.97, 14.93, 11.85], [1.84, 10.23, 11.93], [4.74, 14.76, 12.06], [3.47, 12.35, 12.13], [6.97, 18.6, 12.39], [0.53, 12.5, 13.33], [4.03, 18.74, 13.59], [2.76, 16.34, 13.66], [5.65, 11.17, 13.79], [6.55, 16.17, 13.87], [2.6, 11.18, 14.16], [0.94, 14.78, 14.27], [6.92, 11.94, 14.41], [3.17, 17.69, 14.49], [4.69, 14.84, 14.63], [6.35, 18.45, 14.74], [2.8, 13.45, 15.03], [1.89, 18.45, 15.11], [6.51, 13.29, 15.25], [0.28, 10.89, 15.32], [4.28, 17.13, 15.57], [3.22, 11.03, 16.51], [7.22, 17.27, 16.77], [0.99, 14.87, 16.84], [5.61, 9.71, 16.98], [4.7, 14.71, 17.06], [1.15, 9.71, 17.35], [2.82, 13.32, 17.46], [4.34, 10.48, 17.59], [0.58, 16.22, 17.68], [6.57, 13.38, 17.81], [4.91, 16.98, 17.93], [0.95, 11.99, 18.21], [1.86, 16.99, 18.3], [4.74, 11.83, 18.43], [3.47, 19.1, 18.5], [6.97, 15.67, 18.76], [0.53, 19.24, 19.7], [4.01, 15.8, 19.98], [2.77, 13.39, 20.03], [5.63, 17.94, 20.17], [6.54, 13.24, 20.24], [2.59, 17.9, 20.52], [0.94, 11.84, 20.64], [6.92, 18.68, 20.78], [3.14, 14.75, 20.88], [4.7, 11.92, 21.01], [6.35, 15.51, 21.13], [2.83, 10.51, 21.38], [1.85, 15.49, 21.48], [6.52, 10.33, 21.65], [0.27, 17.6, 21.66], [4.25, 14.22, 21.98], [3.23, 17.66, 22.85], [7.11, 14.27, 23.1], [1.06, 11.94, 23.11], [5.61, 16.37, 23.48], [4.64, 11.83, 23.46], [1.22, 16.43, 23.73], [2.81, 10.31, 23.73], [4.36, 17.25, 24.0], [0.54, 13.24, 23.98], [6.62, 10.37, 24.14], [4.86, 14.0, 24.28], [0.92, 18.7, 24.42], [1.76, 14.13, 24.52], [4.77, 18.7, 24.6], [3.47, 16.3, 24.99], [6.97, 12.55, 25.01], [6.97, 10.9, 43.44], [2.83, 10.9, 43.44], [6.94, 13.03, 42.76], [2.86, 13.03, 42.75], [1.15, 14.44, 43.02], [1.15, 10.08, 42.59], [4.91, 16.4, 42.19], [4.9, 13.85, 42.2], [1.15, 10.55, 40.54], [1.15, 13.14, 40.56], [4.9, 13.28, 40.19], [4.9, 11.22, 39.94], [6.76, 16.43, 39.43], [3.04, 16.42, 39.41], [6.58, 14.12, 39.3], [3.21, 14.11, 39.3], [6.99, 10.89, 37.3], [2.83, 10.88, 37.29], [6.79, 13.19, 37.19], [3.01, 13.2, 37.18], [1.13, 14.42, 36.58], [1.15, 10.04, 36.38], [4.91, 16.37, 36.1], [4.89, 13.82, 36.06], [1.14, 10.59, 34.38], [1.16, 13.14, 34.35], [4.9, 13.27, 34.07], [4.88, 11.19, 33.86], [6.76, 16.42, 33.26], [3.04, 16.42, 33.25], [6.58, 14.1, 33.16], [3.24, 14.11, 33.14], [6.98, 10.88, 31.14], [2.85, 10.86, 31.13], [6.84, 13.18, 31.06], [2.94, 13.15, 31.07], [1.15, 14.39, 30.33], [1.16, 10.03, 30.24], [4.86, 16.28, 30.01], [4.88, 13.72, 30.02], [1.16, 10.63, 28.24], [0.99, 13.13, 27.98], [4.87, 13.34, 27.99], [5.0, 11.22, 27.47], [6.54, 16.51, 27.78], [2.95, 16.29, 26.91], [6.47, 14.37, 27.17], [3.2, 13.95, 27.02], [6.97, 4.44, 43.44], [2.83, 4.44, 43.44], [6.94, 6.57, 42.76], [2.86, 6.57, 42.75], [1.15, 7.99, 43.02], [1.15, 3.63, 42.59], [4.91, 9.94, 42.19], [4.9, 7.39, 42.2], [1.15, 4.1, 40.54], [1.15, 6.69, 40.56], [4.9, 6.83, 40.19], [4.9, 4.76, 39.94], [6.76, 9.98, 39.43], [3.04, 9.97, 39.41], [6.58, 7.66, 39.3], [3.21, 7.66, 39.3], [6.99, 4.43, 37.3], [2.83, 4.42, 37.29], [6.79, 6.74, 37.19], [3.01, 6.74, 37.18], [1.13, 7.97, 36.58], [1.15, 3.59, 36.38], [4.91, 9.91, 36.1], [4.89, 7.37, 36.06], [1.14, 4.14, 34.38], [1.16, 6.69, 34.35], [4.9, 6.81, 34.07], [4.88, 4.73, 33.86], [6.76, 9.97, 33.26], [3.04, 9.96, 33.25], [6.58, 7.65, 33.16], [3.24, 7.65, 33.14], [6.96, 4.41, 31.13], [2.84, 4.4, 31.11], [6.84, 6.7, 31.05], [3.04, 6.71, 31.03], [1.17, 7.98, 30.48], [1.14, 3.59, 30.21], [4.93, 9.89, 29.93], [4.95, 7.31, 29.95], [1.13, 4.18, 28.2], [1.04, 6.69, 28.22], [4.85, 6.9, 27.89], [4.95, 4.79, 27.5], [6.64, 9.75, 27.7], [3.25, 9.92, 27.76], [6.54, 7.65, 26.97], [3.13, 7.77, 27.22], [6.97, 17.35, 43.44], [2.83, 17.35, 43.44], [6.94, 0.12, 42.76], [2.86, 0.12, 42.75], [1.15, 1.53, 43.02], [1.15, 16.53, 42.59], [4.91, 3.49, 42.19], [4.9, 0.94, 42.2], [1.15, 17.01, 40.54], [1.15, 0.24, 40.56], [4.9, 0.37, 40.19], [4.9, 17.67, 39.94], [6.76, 3.52, 39.43], [3.04, 3.51, 39.41], [6.58, 1.21, 39.3], [3.21, 1.2, 39.3], [6.99, 17.34, 37.3], [2.83, 17.33, 37.29], [6.79, 0.28, 37.19], [3.01, 0.29, 37.18], [1.13, 1.51, 36.58], [1.15, 16.5, 36.38], [4.91, 3.46, 36.1], [4.89, 0.92, 36.06], [1.14, 17.05, 34.38], [1.16, 0.23, 34.35], [4.9, 0.36, 34.07], [4.88, 17.64, 33.86], [6.76, 3.51, 33.26], [3.04, 3.51, 33.25], [6.58, 1.19, 33.16], [3.24, 1.2, 33.14], [6.98, 17.3, 31.09], [2.81, 17.31, 31.12], [6.74, 0.25, 31.03], [2.92, 0.24, 31.04], [1.1, 1.52, 30.45], [1.17, 16.47, 30.16], [4.95, 3.48, 29.81], [4.82, 0.93, 29.99], [1.19, 17.05, 28.12], [1.3, 0.19, 28.22], [4.87, 0.37, 27.99], [4.69, 17.67, 27.75], [6.85, 3.38, 27.14], [3.18, 3.47, 27.58], [6.6, 1.1, 27.24], [3.25, 1.3, 27.03]], "largest_force_eV_per_A": 0.024}, "run_times": ["structure search with the learned potential PET-MAD and D3 (336 atoms): 1,189 s on 16 vCPUs (AMD EPYC).", "r²SCAN+rVV10 potentials and edges of a bulk crystal in our DFT code, 2 runs (16 to 32 atoms): 9 to 19 s each on 16 vCPUs (AMD EPYC, Intel Xeon).", "HSE06 band edges of a bulk crystal in our DFT code (32 atoms): 12 s on 60 vCPUs (AMD EPYC).", "HSE06 band edges of a bulk crystal in our DFT code (16 atoms): 15 s on 16 vCPUs (AMD EPYC).", "r²SCAN+rVV10 relaxation of a slab in our DFT code, 3 runs (144 to 336 atoms): 230 to 2,655 s each on 16 vCPUs (AMD EPYC, Intel Xeon).", "r²SCAN+rVV10 single point of a slab in our DFT code (336 atoms): 935 s on 60 vCPUs (Intel Xeon).", "r²SCAN+rVV10 single point of a slab in our DFT code, 2 runs (144 to 192 atoms): 242 to 341 s each on 16 vCPUs (AMD EPYC, Intel Xeon)."]}